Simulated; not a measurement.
{"formula": "RaRe2O8", "space_group": "P-3m1", "property": "effective masses", "method": {"name": "r²SCAN+rVV10 without spin–orbit coupling or phonons, as the bare bands' conductivity masses, averaged over each edge's carriers at 300 K", "program": "The DFT code and BoltzTraP2 26.3.1"}, "notes": ["A carrier's mass is the harmonic mean over directions.", "The distance to the next band is the least at one k-point, among the states within 0.1 eV of the edge.", "Coordinates of k are in the reciprocal axes of the conventional cell.", "The remaining notes are on the crystal's structure and ground state.", "Nearly all the compounds of Ra from which the hull is built are copies of like elements' compounds, so a missing competing phase is likelier than usual.", "The gap in r²SCAN+rVV10 is typically 20 to 30% too narrow, by our tests."], "caution": "Some of these results are doubtful; see the notes after them.", "structure": {"cell": {"a": 6.888, "c": 4.87}, "sites": [["Ra", "1a", 0, 0, 0], ["Re", "2d", "1/3", "2/3", 0.4082], ["O", "2d", "1/3", "2/3", 0.7603], ["O", "6i", 0.1954, 0.8046, 0.2973]], "relaxed_in": "r²SCAN+rVV10", "starting_structure": "a guess, made by putting other elements into another crystal's structure, with its cell estimated from like compounds, by learned potentials and a fit to DFT's volumes"}, "values": {"electron_mass_mₑ": 1.8, "electron_masses_by_direction_mₑ": {"in the ab plane": 1.6, "along c": 2.2}, "electron_density_of_states_mass_mₑ": 2.7, "effective_density_of_conduction_states_at_300_K_per_cm3": 1.1e+20, "conduction_bottom_at": "A", "distance_to_the_next_conduction_band_eV": 0.0, "hole_mass_mₑ": 5.7, "hole_masses_by_direction_mₑ": {"in the ab plane": 37, "along c": 2.1}, "hole_density_of_states_mass_mₑ": 20, "effective_density_of_valence_states_at_300_K_per_cm3": 2.2e+21, "valence_top_at": "near k = (0.38, 0.23, 0.5)", "distance_to_the_next_valence_band_eV": 0.0}, "ground_state": {"method": "r²SCAN+rVV10", "program": "dft", "energy_above_hull_meV_per_atom": 0, "magnetic_order": "none"}, "notes_on_the_results": {"notes": ["Two bands meet at the conduction bottom, to within 5 meV.", "The remaining notes are on the crystal's structure and ground state.", "The crystal's relaxation moved far from the starting structure."], "on_the_method": {"known_error": "We have no test on bands as narrow as its holes', whose masses depend strongly on the functional, and whose real carriers often hop as small polarons, while in our tests the electrons' masses of 12 semiconductors were 8% off HSE06's."}}, "run_times": {"this_property": ["r²SCAN+rVV10 single point with band energies, 2 runs (11 atoms, 60 k-points): 11 s (bands at 1 k-point) and 14 s (bands at 37 k-points) on 4 vCPUs (Intel Xeon).", "r²SCAN+rVV10 single point with band energies, 4 runs (11 atoms, 60 k-points): from 10 s (bands at 201 k-points) to 14 s (bands at 320 k-points) on 16 vCPUs, summing to 48 s.", "BoltzTraP2, band interpolation and Boltzmann transport (11 atoms, 9 bands, 375 irreducible k-points): 7 s on 4 vCPUs (AMD EPYC).", "Together these used 15 vCPU-minutes."]}}